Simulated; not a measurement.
{"title": "Ordered monolayers of R–NH₂ (R = phenyl) on bare Cu(110)", "method": "Plane-wave PAW DFT in VASP 6.6.1, at 0 K with no vibrations. rev-vdW-DF2 relaxed the structures, and r²SCAN+rVV10, optB88-vdW and BEEF-vdW are single points on those. The three vdW-DFs use VASP's recommended PAW datasets at 500 eV, and r²SCAN+rVV10 harder ones at 600 eV. The single points have real-space projectors, a dipole correction and on a metal a finer mesh of k-points than the relaxations. Smearing is Gaussian, of 0.15 eV on a metal and otherwise 0.03, and energies are extrapolated to none. At each density, rigid molecules with extended chains were packed from random starts, the learned potential PET-MAD-S with D3 relaxed and varied the best of those, and DFT relaxed the lowest few. The free molecule is the lowest of up to four conformers, with its chain extended.", "known_errors": "This kind of calculation missed our marks against measured monolayers, each of which was compared at its measured density, or else at the one with the lowest energy per molecule. For 33 layers the change of work function was off by 0.5 to 0.6 eV (69 to 87%, by the functional), mostly too negative, which is about as poor as guessing one value. Only 8 of those were measured from a clean face, and there rev-vdW-DF2 was off by 0.4 eV (56%). The tilts of 22 were off by 23° (109%), mostly too large. The thicknesses of 13 were off by 18%, and the densities of 18 by 19%, both mostly too small. The energies are unchecked. A second, harder search of 55 random layers found a packing over 0.1 eV lower for 3 of them, by up to 0.3 eV (16%). It moved their changes of work function, which depend strongly on the packing, by about 0.14 eV (12%) on average, and by up to 1.6 eV. Finer k-points moved 16 layers' energies by at most 0.02 eV (0.3% on average). The layer is a perfect crystal with at most three molecules in its cell, on a flat face. So small a cell can space the heads unevenly, which overstates a layer's crowding. A real layer has disordered chains, domains and pinholes, and may rebuild the face, as thiolates do on Cu, Ag and Au by binding adatoms. The search started from the stated form of the head, with acidic protons free to move, so another form may be lower. No barrier to forming the layer, or to its falling apart, was calculated. The energies leave out the entropy that a gas loses on binding, and any solvent, so they don't by themselves say which density forms. ", "face": {"name": "bare Cu(110)", "made": "The slab was cut from the bulk crystal, with 6 atomic layers. The lowest 2 are held at the bulk's places. It keeps the lattice constants of r²SCAN+rVV10, and was relaxed again in each layer's own cell.", "known_error": "This slab is thin: in single points with six more planes, two layers bound about 0.05 eV (2 to 5%) more weakly, and their changes of work function were up to 0.1 eV more negative, which is a third of the smaller."}, "molecule": {"formula": "C₆H₇N", "smiles": "Nc1ccccc1", "R": "phenyl"}, "equation": "R–NH₂ → RNH₂*", "notation": "* marks what is on the face, and a negative energy is downhill from the clean face and the gas. A tilt is from the face's normal, and the thickness runs from the clean face's highest atom to each molecule's highest, both other than H, and is averaged over the cell's molecules. The change of work function is that of the vacuum level over the face, against that under the slab.", "layers": [{"molecules_per_nm²": 4.46, "area_per_molecule_Å²": 22.4, "molecules_in_the_cell": 2, "k_points": "6×7", "energy_of_the_equation_per_molecule_eV": {"rev-vdW-DF2": -0.97, "r²SCAN+rVV10": -1.15, "optB88-vdW": -1.13, "BEEF-vdW": -0.54}, "energy_per_area_in_rev-vdW-DF2_eV_per_nm²": -4.3, "change_of_work_function_eV": {"rev-vdW-DF2": -1.74, "r²SCAN+rVV10": -1.77, "optB88-vdW": -1.72, "BEEF-vdW": -1.66}, "work_function_of_the_clean_slab_eV": {"rev-vdW-DF2": 4.73, "r²SCAN+rVV10": 4.56, "optB88-vdW": 4.76, "BEEF-vdW": 4.66}, "tilt_of_each_tail_degrees": [40, 27], "thickness_Å": 5.6, "each_molecule's_bonds_to_the_face_Å": ["N–Cu 2.23", "N–Cu 2.12"], "packings_relaxed_with_the_potential": 80, "DFT's_other_packings_above_it_eV_per_molecule": [0.02, 0.04]}, {"molecules_per_nm²": 3.72, "area_per_molecule_Å²": 26.9, "molecules_in_the_cell": 1, "k_points": "7×9", "energy_of_the_equation_per_molecule_eV": {"rev-vdW-DF2": -1.04, "r²SCAN+rVV10": -1.23, "optB88-vdW": -1.19, "BEEF-vdW": -0.65}, "energy_per_area_in_rev-vdW-DF2_eV_per_nm²": -3.9, "change_of_work_function_eV": {"rev-vdW-DF2": -1.6, "r²SCAN+rVV10": -1.63, "optB88-vdW": -1.63, "BEEF-vdW": -1.52}, "work_function_of_the_clean_slab_eV": {"rev-vdW-DF2": 4.74, "r²SCAN+rVV10": 4.55, "optB88-vdW": 4.75, "BEEF-vdW": 4.66}, "tilt_of_each_tail_degrees": [43], "thickness_Å": 5.2, "each_molecule's_bonds_to_the_face_Å": ["N–Cu 2.13"], "packings_relaxed_with_the_potential": 58, "DFT's_other_packings_above_it_eV_per_molecule": [0.0, 0.06]}, {"molecules_per_nm²": 3.19, "area_per_molecule_Å²": 31.4, "molecules_in_the_cell": 2, "k_points": "4×7", "energy_of_the_equation_per_molecule_eV": {"rev-vdW-DF2": -1.06, "r²SCAN+rVV10": -1.28, "optB88-vdW": -1.2, "BEEF-vdW": -0.66}, "energy_per_area_in_rev-vdW-DF2_eV_per_nm²": -3.4, "change_of_work_function_eV": {"rev-vdW-DF2": -1.53, "r²SCAN+rVV10": -1.56, "optB88-vdW": -1.56, "BEEF-vdW": -1.46}, "work_function_of_the_clean_slab_eV": {"rev-vdW-DF2": 4.73, "r²SCAN+rVV10": 4.56, "optB88-vdW": 4.76, "BEEF-vdW": 4.66}, "tilt_of_each_tail_degrees": [58, 48], "thickness_Å": 4.6, "each_molecule's_bonds_to_the_face_Å": ["N–Cu 2.10", "N–Cu 2.14"], "packings_relaxed_with_the_potential": 80, "DFT's_other_packings_above_it_eV_per_molecule": [0.04, 0.12]}], "between_the_densities": {"molecules_per_nm²_with_the_lowest_energy_per_molecule": {"rev-vdW-DF2": 3.19, "r²SCAN+rVV10": 3.19, "optB88-vdW": 3.19, "BEEF-vdW": 3.19}, "one_density_is_within_0.05_eV_of_the_lowest_in_every_method": true, "energy_of_each_added_molecule_eV": {"from 3.19 to 3.72 per nm²": {"rev-vdW-DF2": -0.9, "r²SCAN+rVV10": -1.0, "optB88-vdW": -1.2, "BEEF-vdW": -0.5}, "from 3.72 to 4.46 per nm²": {"rev-vdW-DF2": -0.6, "r²SCAN+rVV10": -0.7, "optB88-vdW": -0.8, "BEEF-vdW": 0.0}}, "note": "An added molecule's energy is a small difference between two layers, which magnifies their errors several times."}, "structure_of_one_layer": {"molecules_per_nm²": 4.46, "cell_Å": [[2.518, 7.121, 0.0], [-5.035, 3.56, 0.0], [0.0, 0.0, 30.0]], "atoms_Å": ["Cu -1.26 5.34 1.00 held", "Cu 0.00 7.12 2.26 held", "Cu -1.26 1.79 3.58", "Cu 0.01 3.55 4.83", "Cu 1.27 5.33 6.17", "Cu 0.03 7.10 7.33", "Cu -1.26 8.90 1.00 held", "Cu -2.52 3.56 2.26 held", "Cu -1.26 5.34 3.58", "Cu -0.00 7.11 4.83", "Cu -1.25 1.79 6.18", "Cu -2.52 3.55 7.47", "Cu -3.78 5.34 1.00 held", "Cu -2.52 7.12 2.26 held", "Cu -1.26 8.90 3.56", "Cu -2.52 3.56 4.88", "Cu -1.27 5.34 6.19", "Cu -2.50 7.20 7.47", "Cu 1.26 5.34 1.00 held", "Cu 0.00 0.00 2.26 held", "Cu -3.77 5.34 3.57", "Cu -2.51 7.11 4.88", "Cu -1.25 8.89 6.17", "Cu -0.02 0.00 7.33", "Cu -1.26 1.78 1.00 held", "Cu 0.00 3.56 2.26 held", "Cu 1.26 5.33 3.57", "Cu 0.01 -0.00 4.82", "Cu -3.77 5.34 6.20", "Cu -0.01 3.58 7.33", "N -2.62 2.67 9.51", "C -3.19 3.32 10.64", "C -2.40 3.71 11.74", "C -2.98 4.39 12.81", "C -4.34 4.70 12.80", "C -5.12 4.31 11.71", "C -4.56 3.63 10.64", "H -3.19 1.89 9.16", "H -1.67 2.32 9.68", "H -1.34 3.46 11.75", "H -2.35 4.70 13.65", "H -4.79 5.25 13.64", "H -6.19 4.54 11.70", "H -5.18 3.31 9.79", "N -2.50 6.30 9.39", "C -2.49 7.00 10.63", "C -3.66 7.61 11.10", "C -3.68 8.22 12.35", "C -2.52 8.27 13.13", "C -1.33 7.72 12.63", "C -1.32 7.09 11.38", "H -1.69 5.68 9.28", "H -3.35 5.73 9.28", "H -4.56 7.57 10.47", "H -4.61 8.67 12.72", "H -2.53 8.76 14.10", "H -0.42 7.78 13.22", "H -0.40 6.63 11.01"]}, "run_times": ["rev-vdW-DF2 relaxation of a molecule in VASP, with the learned potential PET-MAD-S choosing the steps (14 atoms): 173 s on 32 vCPUs (AMD EPYC).", "single points of a molecule in VASP, in rev-vdW-DF2, optB88-vdW, BEEF-vdW (14 atoms): 214 s on 32 vCPUs (AMD EPYC).", "single points of a molecule in VASP, in r²SCAN+rVV10 (14 atoms): 139 s on 32 vCPUs (AMD EPYC).", "search over packings with the learned potential PET-MAD-S and D3, 2 runs (58 to 70 atoms): 312 to 347 s each on 32 vCPUs (AMD EPYC).", "rev-vdW-DF2 relaxation in VASP, with the learned potential PET-MAD-S choosing the steps, 6 runs (58 to 70 atoms): 1,153 to 4,648 s each on 32 vCPUs (AMD EPYC, Intel Xeon).", "rev-vdW-DF2 relaxation in VASP, with the learned potential PET-MAD-S choosing the steps, 10 runs (18 to 42 atoms): 363 to 2,060 s each on 16 vCPUs (AMD EPYC, Intel Xeon).", "single points in VASP, in rev-vdW-DF2, optB88-vdW, BEEF-vdW, 3 runs (58 to 70 atoms): 2,196 to 3,096 s each on 32 vCPUs (AMD EPYC).", "single points in VASP, in rev-vdW-DF2, optB88-vdW, BEEF-vdW, 5 runs (18 to 42 atoms): 1,107 to 3,798 s each on 16 vCPUs (AMD EPYC).", "single points in VASP, in r²SCAN+rVV10, 6 runs (18 to 70 atoms): 894 to 2,363 s each on 32 vCPUs (AMD EPYC, Intel Xeon).", "single points in VASP, in rev-vdW-DF2, with spin, 2 runs (58 to 70 atoms): 768 to 1,013 s each on 32 vCPUs (AMD EPYC).", "search over packings with the learned potential PET-MAD-S and D3 (32 atoms): 188 s on 16 vCPUs (AMD EPYC).", "single points in VASP, in rev-vdW-DF2, with spin (32 atoms): 573 s on 16 vCPUs (AMD EPYC)."]}